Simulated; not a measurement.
{"subject": "Diffusion of Bi along the Σ5 (310)[001] symmetric tilt boundary of Rh (fcc)", "series": ["Solutes and the host's own atoms diffusing along the Σ5 (310)[001] symmetric tilt boundary of Rh (fcc), in which the moving element changes", "Diffusion of Bi along grain boundaries of Rh (fcc), in which the boundary changes", "Diffusion of Bi along the Σ5 (310)[001] symmetric tilt boundary of metals, in which the host changes"], "method": "Plane-wave PAW r²SCAN, at a cutoff of 450 eV, with no spin–orbit coupling, zero-point energy, tunnelling or entropy. The periodic cell has 152 sites and one defect, 9.7 Å from its images. Its size is fixed, as are the atoms at its second boundary, 11.8 Å away. The perfect crystal's cell has 108 sites, and meshes that are about as dense. A learned potential proposed the defect's forms and the hops between them, some of several atoms at once, within about 4.5 Å of the boundary. An optimiser of ours then relaxed on r²SCAN's forces the forms that might be lowest, and the forms and saddles of the lowest routes, aiming at 0.03 eV/Å, on 4 k-points and with a Gaussian smearing of 0.25 eV. Those runs had no spin. Hops in which atoms pass from site to site in a ring round the cell were left out. Each relaxed hop was traced from end to end, in steps that move no atom by more than about 1 Å, so a short one may have no points but its ends and its top. No frequencies were calculated. Each energy is a single point on 28 k-points, with a search for lower electronic states, extrapolated from a smearing of 0.15 eV. There the program solves a few k-points and interpolates to the rest, and the search's trials take a coarser mesh. The other methods are such single points on r²SCAN's deciding structures, on 28 k-points, scaled to their own volume of Rh: PBEsol (360 eV, lengths × 0.9943) and RPBE (360 eV, lengths × 1.0142). Lengths, charges and moments are r²SCAN's. A route is a chain of hops that carries Bi on without end, at least partly along the named direction, and its migration barrier is its highest point over that defect's lowest form. A guest and its vacancy or extra atom travel together, within about half the cell's width, so routes on which they part are left out. Each activation energy counts from the lowest state in its own cell, so where the boundary binds the mover it can have a higher one than the crystal and still carry more. An activation energy adds the cost of forming that defect from the lowest state of Bi in the same cell, with the host's atoms taken from or given to the perfect crystal.", "known_errors": "In random cases without a gap, a second search, twice as hard and on another potential, changed the easiest direction's value by 0.03 eV on average (2% of the mean value), and by over 0.1 eV in 4 of 32, and the other direction's by 0.02 eV on average (1% of the mean value), and by over 0.1 eV in 3 of 32. In tests, mostly of metals' grain boundaries, a new search in a cell of about twice the area changed the easiest direction's value by 0.15 eV on average (8% of the mean value), and by over 0.1 eV in 7 of 12, and the other direction's by 0.13 eV on average (6% of the mean value), and by over 0.1 eV in 3 of 11. One ordered boundary or interface at 0 K isn't a real one, which is more disordered and has many routes.", "lab_check": "This sort missed its lab check, of activation energies in metals. Differences between guests in one metal were off by 0.41 eV, or 148% of their measured size. Differences between metals' self-diffusion were off by 0.50 eV, or 54% of their measured size. Most guests' measurements are of the triple product, which includes segregation, and were compared with the route's top over the guest in the perfect crystal. The median of three of our higher-energy boundaries stood for a polycrystal. Each was taken in its easiest direction, though a real polycrystal needs the harder ones too.", "clean_boundary": {"method": "r²SCAN", "crystal": "fcc", "sigma": 5, "disorientation_deg": 36.87, "energy_J_m2": 1.458, "excess_volume_A": 0.35, "work_of_separation_J_m2": 4.14, "roomiest_hole_radius_A": 2.08, "roomiest_hole_radius_in_the_bulk_A": 1.9, "repeat_in_coincidence_cells": 1, "found_by": "A search of 3,467 trials on interatomic potentials, ranked by the learned PET-MAD, varied the grains' slide, the boundary's number of atoms and its repeat, at the crystal's composition. r²SCAN relaxed the lowest candidates, and this is the lowest of those that ended soundly, or the simplest that ties with it."}, "doubts": ["Some of these results are doubtful; see the notes after them."], "in_the_perfect_crystal": [{"defect": "Bi on a site", "searched": {"PET-MAD": {"starts": 5, "forms": 1}, "r²SCAN": {"forms": 1}}, "forms": [{"form": "A", "Bi": {"neighbours_A": {"Rh": [2.76, 2.76, 2.76, 2.76, 2.76, 2.76, 2.76, 2.76, 2.76, 2.76, 2.76, 2.76]}, "next_atom_beyond_those_A": 3.8, "Voronoi_volume_A3": 14.8, "from_the_nearest_Rh_site_A": 0.0, "Bader_charge_e": 0.69}, "over_the_lowest_form_eV": {"r²SCAN": 0.0}}], "lowest_form_over_the_lowest_state_of_Bi_here_eV": {"r²SCAN": 0.0, "PBEsol": 0.0, "RPBE": 0.0}}, {"defect": "Bi in place of Rh, with one Rh vacancy", "searched": {"PET-MAD": {"starts": 20, "forms": 4, "paths": 8}, "r²SCAN": {"forms": 2, "paths": 2}}, "forms": [{"form": "A", "Bi": {"neighbours_A": {"Rh": [2.68, 2.68, 2.68, 2.68, 2.76, 2.76, 2.84, 2.84, 2.84, 2.84, 2.91]}, "next_atom_beyond_those_A": 3.63, "Voronoi_volume_A3": 16.4, "from_the_nearest_Rh_site_A": 0.2, "Bader_charge_e": 0.67}, "emptiest_Rh_site_before_it_was_emptied": {"neighbours_A": {"Rh": [2.69, 2.69, 2.69, 2.69, 2.69, 2.69, 2.69, 2.69, 2.69, 2.69, 2.69, 2.69]}, "next_atom_beyond_those_A": 3.8, "Voronoi_volume_A3": 13.7}, "nearest_atom_to_that_site_now_A": 2.48, "Bi_to_that_A": 2.48, "over_the_lowest_form_eV": {"r²SCAN": 0.0}}, {"form": "B", "Bi": {"neighbours_A": {"Rh": [2.75, 2.75, 2.75, 2.75, 2.75, 2.76, 2.76, 2.77, 2.77, 2.77, 2.78, 2.78]}, "next_atom_beyond_those_A": 3.79, "Voronoi_volume_A3": 14.9, "from_the_nearest_Rh_site_A": 0.01, "Bader_charge_e": 0.67}, "emptiest_Rh_site_before_it_was_emptied": {"neighbours_A": {"Rh": [2.69, 2.69, 2.69, 2.69, 2.69, 2.69, 2.69, 2.69, 2.69, 2.69, 2.69, 2.69]}, "next_atom_beyond_those_A": 3.8, "Voronoi_volume_A3": 13.7}, "nearest_atom_to_that_site_now_A": 2.59, "Bi_to_that_A": 4.64, "over_the_lowest_form_eV": {"r²SCAN": 0.57}}], "lowest_form_over_the_lowest_state_of_Bi_here_eV": {"r²SCAN": 1.2, "PBEsol": 1.4, "RPBE": 1.11}, "main_hops": [{"hop": 1, "between_forms": ["A", "A"], "atoms_that_move_A": [["Bi", 2.28]], "Bi_at_the_top": {"neighbours_A": {"Rh": [2.52, 2.52, 2.52, 2.52]}, "next_atom_beyond_those_A": 3.0, "Voronoi_volume_A3": 18.2, "Bader_charge_e": 0.77}, "top_over_its_two_ends_eV": {"r²SCAN": [0.74, 0.74]}, "top_over_the_lowest_form_eV": {"r²SCAN": 0.74}}, {"hop": 2, "between_forms": ["A", "B"], "atoms_that_move_A": [["Rh", 2.56]], "Rh_at_the_top": {"neighbours_A": {"Rh": [2.45, 2.46, 2.47, 2.49]}, "next_atom_beyond_those_A": 2.84, "Voronoi_volume_A3": 17.2, "Bader_charge_e": 0.05}, "top_over_its_two_ends_eV": {"r²SCAN": [1.98, 1.41]}, "top_over_the_lowest_form_eV": {"r²SCAN": 1.98}}], "lowest_route_in_any_direction": {"hops_in_a_repeat": 7, "repeat_A": 2.69, "highest_hop": 2, "migration_barrier_eV": {"r²SCAN": 1.98, "PBEsol": 2.11, "RPBE": 1.82}}}, {"defect": "Bi as an interstitial, or on a site beside an interstitial Rh atom", "not_calculated": "The learned potential put this defect's forms, and any routes that it found, over 1 eV above another's."}], "at_the_boundary": [{"defect": "Bi on a site", "searched": {"PET-MAD": {"starts": 23, "forms": 7}, "r²SCAN": {"forms": 1}}, "forms": [{"form": "A", "Bi": {"height_A": 0.78, "neighbours_A": {"Rh": [2.74, 2.74, 2.76, 2.76, 2.89, 2.9, 2.91, 2.92, 2.92, 3.0, 3.16, 3.37, 3.37]}, "next_atom_beyond_those_A": 3.42, "Voronoi_volume_A3": 17.6, "from_the_nearest_Rh_site_A": 0.23, "Bader_charge_e": 0.69}, "over_the_lowest_form_eV": {"r²SCAN": 0.0}}], "lowest_form_over_the_lowest_state_of_Bi_here_eV": {"r²SCAN": 0.0, "PBEsol": 0.0, "RPBE": 0.0}}, {"defect": "Bi in place of Rh, with one Rh vacancy", "searched": {"PET-MAD": {"starts": 167, "forms": 128, "paths": 197}, "r²SCAN": {"forms": 10, "paths": 9, "further_tops_looked_at": 1}}, "forms": [{"form": "A", "Bi": {"height_A": 0.03, "neighbours_A": {"Rh": [2.69, 2.69, 2.74, 2.82, 2.82, 3.02, 3.02, 3.09, 3.1]}, "next_atom_beyond_those_A": 3.41, "Voronoi_volume_A3": 19.5, "from_the_nearest_Rh_site_A": 0.67, "Bader_charge_e": 0.61}, "emptiest_Rh_site_before_it_was_emptied": {"height_A": 1.77, "neighbours_A": {"Rh": [2.45, 2.6, 2.63, 2.63, 2.64, 2.64, 2.67, 2.67, 2.72, 2.72]}, "next_atom_beyond_those_A": 3.56, "Voronoi_volume_A3": 14.3}, "nearest_atom_to_that_site_now_A": 1.78, "Bi_to_that_A": 1.78, "over_the_lowest_form_eV": {"r²SCAN": 0.0}}, {"form": "B", "Bi": {"height_A": 0.55, "neighbours_A": {"Rh": [2.69, 2.73, 2.74, 2.82, 2.84, 2.9, 3.0, 3.03, 3.06, 3.22, 3.29, 3.36, 3.37]}, "next_atom_beyond_those_A": 3.54, "Voronoi_volume_A3": 18.8, "from_the_nearest_Rh_site_A": 0.69, "Bader_charge_e": 0.64}, "emptiest_Rh_site_before_it_was_emptied": {"height_A": 0.58, "neighbours_A": {"Rh": [2.45, 2.59, 2.59, 2.6, 2.61, 2.7, 2.7, 2.72, 2.72]}, "next_atom_beyond_those_A": 3.22, "Voronoi_volume_A3": 14.4}, "nearest_atom_to_that_site_now_A": 2.17, "Bi_to_that_A": 2.17, "over_the_lowest_form_eV": {"r²SCAN": 0.5}}, {"form": "C", "Bi": {"height_A": 0.59, "neighbours_A": {"Rh": [2.53, 2.64, 2.66, 2.77, 2.78, 2.79, 2.83, 2.95, 3.14]}, "next_atom_beyond_those_A": 3.4, "Voronoi_volume_A3": 18.3, "from_the_nearest_Rh_site_A": 0.23, "Bader_charge_e": 0.57}, "emptiest_Rh_site_before_it_was_emptied": {"height_A": 0.99, "neighbours_A": {"Rh": [2.7, 2.7, 2.72, 2.72, 2.72, 2.72, 2.73, 2.73, 2.73, 2.77]}, "next_atom_beyond_those_A": 3.31, "Voronoi_volume_A3": 16.0}, "nearest_atom_to_that_site_now_A": 2.5, "Bi_to_that_A": 2.5, "over_the_lowest_form_eV": {"r²SCAN": 0.85}}, {"form": "D", "Bi": {"height_A": 0.45, "neighbours_A": {"Rh": [2.52, 2.64, 2.67, 2.81, 2.81, 2.83, 2.84, 3.02, 3.09]}, "next_atom_beyond_those_A": 3.37, "Voronoi_volume_A3": 18.9, "from_the_nearest_Rh_site_A": 0.29, "Bader_charge_e": 0.59}, "emptiest_Rh_site_before_it_was_emptied": {"height_A": 0.99, "neighbours_A": {"Rh": [2.7, 2.7, 2.72, 2.72, 2.72, 2.72, 2.73, 2.73, 2.73, 2.77]}, "next_atom_beyond_those_A": 3.31, "Voronoi_volume_A3": 16.0}, "nearest_atom_to_that_site_now_A": 2.41, "Bi_to_that_A": 2.41, "over_the_lowest_form_eV": {"r²SCAN": 0.87}}, {"form": "E", "Bi": {"height_A": 0.48, "neighbours_A": {"Rh": [2.51, 2.65, 2.68, 2.75, 2.78, 2.82, 2.82, 2.91, 2.95, 3.24, 3.27]}, "next_atom_beyond_those_A": 3.72, "Voronoi_volume_A3": 16.7, "from_the_nearest_Rh_site_A": 0.17, "Bader_charge_e": 0.6}, "emptiest_Rh_site_before_it_was_emptied": {"height_A": 0.58, "neighbours_A": {"Rh": [2.45, 2.59, 2.59, 2.6, 2.61, 2.7, 2.7, 2.72, 2.72]}, "next_atom_beyond_those_A": 3.22, "Voronoi_volume_A3": 14.4}, "nearest_atom_to_that_site_now_A": 1.96, "Bi_to_that_A": 4.84, "host_atoms_well_off_their_sites": 1, "over_the_lowest_form_eV": {"r²SCAN": 1.2}}, {"form": "F", "Bi": {"height_A": 0.56, "neighbours_A": {"Rh": [2.54, 2.68, 2.7, 2.7, 2.72, 2.78, 2.8, 2.82, 2.83]}, "next_atom_beyond_those_A": 3.23, "Voronoi_volume_A3": 16.0, "from_the_nearest_Rh_site_A": 0.03, "Bader_charge_e": 0.55}, "emptiest_Rh_site_before_it_was_emptied": {"height_A": 0.58, "neighbours_A": {"Rh": [2.45, 2.59, 2.59, 2.6, 2.61, 2.7, 2.7, 2.72, 2.72]}, "next_atom_beyond_those_A": 3.22, "Voronoi_volume_A3": 14.4}, "nearest_atom_to_that_site_now_A": 2.3, "Bi_to_that_A": 3.79, "over_the_lowest_form_eV": {"r²SCAN": 1.3}}], "lowest_form_over_the_lowest_state_of_Bi_here_eV": {"r²SCAN": 0.46, "PBEsol": 0.56, "RPBE": 0.43}, "main_hops": [{"hop": 1, "between_forms": ["C", "B"], "atoms_that_move_A": [["Bi", 1.94]], "Bi_at_the_top": {"height_A": 0.57, "neighbours_A": {"Rh": [2.53, 2.59, 2.6, 2.76, 2.79, 2.92, 3.17]}, "next_atom_beyond_those_A": 3.21, "Voronoi_volume_A3": 19.3, "Bader_charge_e": 0.62}, "top_over_its_two_ends_eV": {"r²SCAN": [0.12, 0.47]}, "top_over_the_lowest_form_eV": {"r²SCAN": 0.97}}, {"hop": 2, "between_forms": ["B", "E"], "atoms_that_move_A": [["Rh", 2.53], ["Bi", 2.29], ["Rh", 0.92]], "Bi_at_the_top": {"height_A": 0.57, "neighbours_A": {"Rh": [2.54, 2.59, 2.61, 2.76, 2.77, 2.79, 2.94, 3.18, 3.19]}, "next_atom_beyond_those_A": 3.24, "Voronoi_volume_A3": 17.4, "Bader_charge_e": 0.64}, "top_over_its_two_ends_eV": {"r²SCAN": [0.99, 0.28]}, "top_over_the_lowest_form_eV": {"r²SCAN": 1.48}}, {"hop": 3, "between_forms": ["one that isn't listed", "B"], "atoms_that_move_A": [["Rh", 2.65]], "Rh_at_the_top": {"height_A": 0.17, "neighbours_A": {"Rh": [2.47, 2.55, 2.57, 2.62, 2.73], "Bi": [2.76]}, "next_atom_beyond_those_A": 3.13, "Voronoi_volume_A3": 18.2, "Bader_charge_e": -0.05}, "top_over_the_lowest_form_eV": {"r²SCAN": 1.61}}, {"hop": 4, "between_forms": ["E", "A"], "atoms_that_move_A": [["Rh", 2.52], ["Rh", 2.4]], "Rh_at_the_top": {"height_A": 1.77, "neighbours_A": {"Rh": [2.49, 2.49, 2.54, 2.73, 2.77, 2.79, 3.06], "Bi": [2.56]}, "next_atom_beyond_those_A": 3.13, "Voronoi_volume_A3": 15.8, "Bader_charge_e": -0.09}, "top_over_its_two_ends_eV": {"r²SCAN": [0.48, 1.68]}, "top_over_the_lowest_form_eV": {"r²SCAN": 1.68}}, {"hop": 5, "between_forms": ["C", "F"], "atoms_that_move_A": [["Rh", 2.71]], "Rh_at_the_top": {"height_A": 0.55, "neighbours_A": {"Rh": [2.46, 2.53, 2.59, 2.61, 2.75, 2.82, 3.09], "Bi": [2.98]}, "next_atom_beyond_those_A": 3.41, "Voronoi_volume_A3": 18.4, "Bader_charge_e": -0.02}, "top_over_its_two_ends_eV": {"r²SCAN": [0.85, 0.4]}, "top_over_the_lowest_form_eV": {"r²SCAN": 1.7}}, {"hop": 6, "between_forms": ["D", "F"], "atoms_that_move_A": [["Rh", 2.7]], "Rh_at_the_top": {"height_A": 0.0, "neighbours_A": {"Rh": [2.41, 2.58, 2.59, 2.6, 2.89, 2.93, 3.07], "Bi": [2.89]}, "next_atom_beyond_those_A": 3.49, "Voronoi_volume_A3": 18.7, "Bader_charge_e": -0.01}, "top_over_its_two_ends_eV": {"r²SCAN": [0.91, 0.48]}, "top_over_the_lowest_form_eV": {"r²SCAN": 1.78}}], "lowest_route_along_[001]": {"hops_in_a_repeat": 6, "repeat_A": {"[001]": 3.8, "[1-30]": 0.0}, "highest_hop": 4, "migration_barrier_eV": {"r²SCAN": 1.68, "PBEsol": 1.82, "RPBE": 1.57}}, "lowest_route_along_[1-30]": {"hops_in_a_repeat": 12, "repeat_A": {"[001]": 0.0, "[1-30]": 6.01}, "highest_hop": 6, "migration_barrier_eV": {"r²SCAN": 1.78, "PBEsol": 1.95, "RPBE": 1.67}}}, {"defect": "Bi as an interstitial, or on a site beside an interstitial Rh atom", "searched": {"PET-MAD": {"starts": 143, "forms": 53, "paths": 644}, "r²SCAN": {"forms": 14, "paths": 13, "further_tops_looked_at": 27}}, "forms": [{"form": "A", "Bi": {"height_A": 2.5, "neighbours_A": {"Rh": [2.76, 2.76, 2.78, 2.83, 2.83, 2.84, 2.84, 2.98, 3.03, 3.03, 3.11, 3.19, 3.19]}, "next_atom_beyond_those_A": 3.65, "Voronoi_volume_A3": 17.5, "from_the_nearest_Rh_site_A": 0.41, "Bader_charge_e": 0.69}, "Rh_atom_farthest_off_a_site": {"height_A": 1.11, "neighbours_A": {"Rh": [2.45, 2.49, 2.57, 2.59, 2.59, 2.67, 2.73, 2.83, 2.99], "Bi": [2.83]}, "next_atom_beyond_those_A": 3.27, "Voronoi_volume_A3": 14.6, "from_the_nearest_Rh_site_A": 1.57}, "Bi_to_that_A": 2.83, "host_atoms_well_off_their_sites": 4, "over_the_lowest_form_eV": {"r²SCAN": 0.0}}, {"form": "B", "Bi": {"height_A": 0.72, "neighbours_A": {"Rh": [2.72, 2.76, 2.77, 2.86, 2.89, 2.9, 2.9, 2.96, 3.0, 3.13, 3.14, 3.25, 3.32, 3.4]}, "next_atom_beyond_those_A": 3.64, "Voronoi_volume_A3": 17.9, "from_the_nearest_Rh_site_A": 0.32, "Bader_charge_e": 0.7}, "Rh_atom_farthest_off_a_site": {"height_A": 1.21, "neighbours_A": {"Rh": [2.46, 2.49, 2.49, 2.54, 2.59, 2.67, 2.69, 2.81, 2.86, 3.0]}, "next_atom_beyond_those_A": 3.43, "Voronoi_volume_A3": 14.4, "from_the_nearest_Rh_site_A": 1.52}, "Bi_to_that_A": 4.68, "host_atoms_well_off_their_sites": 4, "over_the_lowest_form_eV": {"r²SCAN": 0.0}}, {"form": "C", "Bi": {"height_A": 0.48, "neighbours_A": {"Rh": [2.76, 2.76, 2.78, 2.83, 2.83, 2.84, 2.84, 2.99, 3.04, 3.04, 3.12, 3.18, 3.18]}, "next_atom_beyond_those_A": 3.65, "Voronoi_volume_A3": 17.5, "from_the_nearest_Rh_site_A": 0.64, "Bader_charge_e": 0.69}, "Rh_atom_farthest_off_a_site": {"height_A": 1.17, "neighbours_A": {"Rh": [2.48, 2.56, 2.57, 2.57, 2.6, 2.61, 2.67, 2.68, 2.68, 2.85]}, "next_atom_beyond_those_A": 3.58, "Voronoi_volume_A3": 14.0, "from_the_nearest_Rh_site_A": 1.72}, "Bi_to_that_A": 4.48, "host_atoms_well_off_their_sites": 8, "over_the_lowest_form_eV": {"r²SCAN": 0.01}}, {"form": "D", "Bi": {"height_A": 1.56, "neighbours_A": {"Rh": [2.6, 2.65, 2.76, 2.76, 2.78, 2.79, 2.83, 2.83, 2.84, 2.87]}, "next_atom_beyond_those_A": 3.44, "Voronoi_volume_A3": 16.5, "from_the_nearest_Rh_site_A": 0.21, "Bader_charge_e": 0.65}, "Rh_atom_farthest_off_a_site": {"height_A": 1.25, "neighbours_A": {"Rh": [2.47, 2.47, 2.5, 2.55, 2.62, 2.67, 2.68, 2.77, 2.8]}, "next_atom_beyond_those_A": 3.13, "Voronoi_volume_A3": 14.4, "from_the_nearest_Rh_site_A": 1.47}, "Bi_to_that_A": 4.57, "host_atoms_well_off_their_sites": 4, "over_the_lowest_form_eV": {"r²SCAN": 0.44}}, {"form": "E", "Bi": {"height_A": 1.34, "neighbours_A": {"Rh": [2.53, 2.54, 2.63, 2.64, 2.74, 2.8, 2.81, 2.9, 3.05]}, "next_atom_beyond_those_A": 3.34, "Voronoi_volume_A3": 16.4, "from_the_nearest_Rh_site_A": 1.28, "Bader_charge_e": 0.66}, "Rh_atom_farthest_off_a_site": {"height_A": 1.05, "neighbours_A": {"Rh": [2.51, 2.51, 2.52, 2.52, 2.58, 2.64, 2.81, 2.83], "Bi": [2.74]}, "next_atom_beyond_those_A": 3.13, "Voronoi_volume_A3": 14.5, "from_the_nearest_Rh_site_A": 1.66}, "Bi_to_that_A": 2.74, "host_atoms_well_off_their_sites": 3, "over_the_lowest_form_eV": {"r²SCAN": 0.56}}, {"form": "F", "Bi": {"height_A": 0.36, "neighbours_A": {"Rh": [2.57, 2.61, 2.61, 2.76, 2.82, 2.92, 2.92, 2.96, 2.96, 2.99, 3.17, 3.18]}, "next_atom_beyond_those_A": 3.52, "Voronoi_volume_A3": 16.6, "from_the_nearest_Rh_site_A": 0.9, "Bader_charge_e": 0.7}, "Rh_atom_farthest_off_a_site": {"height_A": 0.78, "neighbours_A": {"Rh": [2.43, 2.44, 2.44, 2.46, 2.6, 2.6, 2.78, 2.83, 2.83], "Bi": [2.57]}, "next_atom_beyond_those_A": 3.34, "Voronoi_volume_A3": 13.1, "from_the_nearest_Rh_site_A": 1.9}, "Bi_to_that_A": 2.57, "host_atoms_well_off_their_sites": 1, "over_the_lowest_form_eV": {"r²SCAN": 0.72}}], "lowest_form_over_the_lowest_state_of_Bi_here_eV": {"r²SCAN": 0.96, "PBEsol": 1.02, "RPBE": 0.87}, "main_hops": [{"hop": 1, "between_forms": ["D", "E"], "atoms_that_move_A": [["Rh", 1.78], ["Rh", 1.66], ["Rh", 1.48], ["Rh", 1.25], ["Rh", 1.23], ["Bi", 1.23], ["Rh", 1.21]], "Bi_at_the_top": {"height_A": 1.59, "neighbours_A": {"Rh": [2.56, 2.57, 2.58, 2.62, 2.66, 2.69, 2.83, 2.88, 2.89]}, "next_atom_beyond_those_A": 3.19, "Voronoi_volume_A3": 15.5, "Bader_charge_e": 0.69}, "top_over_its_two_ends_eV": {"r²SCAN": [0.74, 0.62]}, "top_over_the_lowest_form_eV": {"r²SCAN": 1.18}}, {"hop": 2, "between_forms": ["E", "F"], "atoms_that_move_A": [["Bi", 2.09], ["Rh", 1.9], ["Rh", 1.71], ["Rh", 1.33], ["Rh", 1.32]], "Bi_at_the_top": {"height_A": 0.52, "neighbours_A": {"Rh": [2.53, 2.55, 2.55, 2.59, 2.6, 2.6, 2.7, 3.04, 3.08, 3.11, 3.11]}, "next_atom_beyond_those_A": 3.82, "Voronoi_volume_A3": 15.1, "Bader_charge_e": 0.69}, "top_over_its_two_ends_eV": {"r²SCAN": [0.75, 0.59]}, "top_over_the_lowest_form_eV": {"r²SCAN": 1.31}}], "lowest_route_along_[001]": {"hops_in_a_repeat": 4, "repeat_A": {"[001]": 3.8, "[1-30]": 0.0}, "highest_hop": 1, "migration_barrier_eV": {"r²SCAN": 1.18, "PBEsol": 1.28, "RPBE": 1.14}}, "lowest_route_along_[1-30]": {"hops_in_a_repeat": 10, "repeat_A": {"[001]": 0.0, "[1-30]": 6.01}, "highest_hop": 2, "migration_barrier_eV": {"r²SCAN": 1.31, "PBEsol": 1.49, "RPBE": 1.3}}}], "result": {"in the perfect crystal": {"carried_in_r²SCAN_by": "Bi in place of Rh, with one Rh vacancy", "activation_energy_eV": {"r²SCAN": 3.18, "PBEsol": 3.51, "RPBE": 2.94}}, "along [001]": {"carried_in_r²SCAN_by": "Bi as an interstitial, or on a site beside an interstitial Rh atom", "activation_energy_eV": {"r²SCAN": 2.14, "PBEsol": 2.3, "RPBE": 2.0}}, "along [1-30]": {"carried_in_r²SCAN_by": "Bi in place of Rh, with one Rh vacancy", "activation_energy_eV": {"r²SCAN": 2.24, "PBEsol": 2.51, "RPBE": 2.1}}, "segregation_energy_eV_negative_if_bound": {"r²SCAN": -1.15, "PBEsol": -1.27, "RPBE": -1.13}, "easiest_top_over_the_lowest_state_in_the_perfect_crystal_eV": {"r²SCAN": 0.99, "PBEsol": 1.03, "RPBE": 0.87}, "easiest_direction_less_the_perfect_crystal_eV": {"r²SCAN": -1.04, "PBEsol": -1.21, "RPBE": -0.94}, "agreement": "The methods agree on the sign. In r²SCAN, PBEsol and RPBE the activation energy is lower along the boundary. They span 0.27 eV, or 22% of the largest.", "with_the_segregation_energy_counted": {"about": "That difference plus the segregation energy is the change in the activation energy of the flux of Bi, while it's dilute and in equilibrium with the perfect crystal. A strongly bound one soon fills its sites, and then gains less.", "easiest_direction_less_the_perfect_crystal_eV": {"r²SCAN": -2.18, "PBEsol": -2.48, "RPBE": -2.07}, "agreement": "The methods agree on the sign. In r²SCAN, PBEsol and RPBE that flux has a lower activation energy along the boundary. They span 0.41 eV, or 17% of the largest."}, "log10_rates": {"about": "The common logarithm of (kT/h) exp(−E/kT), per second, with that activation energy as E. The prefactor is assumed, and entropies and correlation are left out, so it may be off by a few powers of ten.", "at_100_C": {"easiest direction": {"r²SCAN": -16.0, "PBEsol": -18.2, "RPBE": -14.1, "spread": 4.1}, "perfect crystal": {"r²SCAN": -30.1, "PBEsol": -34.5, "RPBE": -26.8, "spread": 7.7}}, "at_400_C": {"easiest direction": {"r²SCAN": -2.9, "PBEsol": -4.1, "RPBE": -1.8, "spread": 2.3}, "perfect crystal": {"r²SCAN": -10.7, "PBEsol": -13.1, "RPBE": -8.9, "spread": 4.2}}}}, "structures": {"of": "Bi as an interstitial, or on a site beside an interstitial Rh atom, at the boundary, relaxed in r²SCAN", "cell_A": [[7.6012, 6.0093, 0.0], [-7.6012, 6.0093, 0.0], [0.0, 0.0, 23.541]], "boundary_at_z_A": 11.77, "symbols": "Rh Rh Rh Rh Rh Rh Rh Rh Rh Rh Rh Rh Rh Rh Rh Rh Rh Rh Rh Rh Rh Rh Rh Rh Rh Rh Rh Rh Rh Rh Rh Rh Rh Rh Rh Rh Rh Rh Rh Rh Rh Rh Rh Rh Rh Rh Rh Rh Rh Rh Rh Rh Rh Rh Rh Rh Rh Rh Rh Rh Rh Rh Rh Rh Rh Rh Rh Rh Rh Rh Rh Rh Rh Rh Rh Rh Rh Rh Rh Rh Rh Rh Rh Rh Rh Rh Rh Rh Rh Rh Rh Rh Rh Rh Rh Rh Rh Rh Rh Rh Rh Rh Rh Rh Rh Rh Rh Rh Rh Rh Rh Rh Rh Rh Rh Rh Rh Rh Rh Rh Rh Rh Rh Rh Rh Rh Rh Rh Rh Rh Rh Rh Rh Rh Rh Rh Rh Rh Rh Rh Rh Rh Rh Rh Rh Rh Rh Rh Rh Rh Rh Rh Bi", "lowest_form_A": [[-1.9, 8.8, 0.58], [-3.8, 6.89, 0.99], [-1.9, 11.11, 1.77], [-1.9, 8.11, 21.77], [-3.8, 9.9, 22.55], [-1.9, 11.8, 22.96], [1.9, 2.79, 0.58], [0.0, 0.88, 0.99], [1.9, 5.11, 1.77], [1.9, 2.1, 21.77], [0.0, 3.89, 22.55], [1.9, 5.79, 22.96], [1.9, 8.8, 0.58], [0.0, 6.89, 0.99], [1.9, 11.11, 1.77], [1.9, 8.11, 21.77], [0.0, 9.9, 22.55], [1.9, 11.8, 22.96], [5.7, 8.8, 0.58], [3.8, 6.89, 0.99], [5.7, 11.11, 1.77], [5.7, 8.11, 21.77], [3.8, 9.9, 22.55], [5.7, 11.8, 22.96], [-3.8, 9.31, 2.25], [-1.9, 7.51, 2.84], [-3.81, 11.71, 3.46], [-1.9, 9.9, 4.08], [-3.8, 8.1, 4.66], [-1.9, 6.31, 5.25], [-3.81, 10.51, 5.83], [-1.9, 8.71, 6.46], [-3.8, 6.9, 7.06], [-1.9, 11.09, 7.61], [-3.87, 9.34, 8.17], [-3.82, 11.81, 9.34], [-0.48, 9.75, 10.66], [-3.32, 9.75, 10.66], [-1.9, 5.83, 11.29], [-1.9, 9.24, 12.59], [-3.79, 11.15, 12.88], [-1.9, 6.88, 13.6], [-3.85, 8.73, 14.16], [-1.9, 10.53, 14.77], [-3.82, 6.31, 15.31], [-1.9, 8.12, 15.94], [-3.81, 9.92, 16.53], [-1.9, 11.71, 17.11], [-3.81, 7.5, 17.69], [-1.9, 9.31, 18.32], [-3.8, 11.12, 18.91], [-1.9, 6.89, 19.45], [-3.8, 8.7, 20.08], [-1.9, 10.52, 20.71], [-3.8, 6.3, 21.29], [0.0, 3.3, 2.24], [1.91, 1.5, 2.83], [-0.0, 5.69, 3.46], [1.9, 3.88, 4.08], [0.0, 2.1, 4.63], [1.9, 0.3, 5.22], [-0.02, 4.49, 5.85], [1.89, 2.68, 6.45], [0.01, 0.89, 7.0], [1.86, 5.11, 7.6], [0.0, 3.26, 8.22], [1.95, 1.45, 8.91], [0.01, 5.65, 9.49], [1.81, 3.83, 9.96], [-0.01, 2.05, 10.76], [1.76, 0.04, 11.2], [1.88, 3.25, 12.36], [0.02, 5.06, 12.88], [1.87, 0.91, 13.56], [-0.01, 2.69, 14.08], [1.9, 4.5, 14.7], [-0.01, 0.3, 15.31], [1.88, 2.1, 15.94], [-0.01, 3.9, 16.49], [1.91, 5.7, 17.09], [-0.01, 1.5, 17.7], [1.9, 3.31, 18.31], [-0.0, 5.1, 18.88], [1.9, 0.88, 19.46], [-0.0, 2.7, 20.08], [1.9, 4.51, 20.7], [0.0, 0.3, 21.3], [-0.0, 9.31, 2.25], [1.9, 7.51, 2.83], [0.01, 11.71, 3.46], [1.9, 9.89, 4.08], [-0.01, 8.1, 4.66], [1.9, 6.31, 5.22], [0.0, 10.51, 5.83], [1.91, 8.69, 6.45], [-0.0, 6.9, 7.06], [1.93, 11.12, 7.6], [0.06, 9.34, 8.17], [1.85, 7.46, 8.91], [0.02, 11.8, 9.34], [1.99, 9.84, 9.95], [0.01, 7.49, 11.8], [2.03, 6.06, 11.2], [1.91, 9.26, 12.36], [-0.03, 11.15, 12.88], [1.92, 6.92, 13.55], [0.04, 8.73, 14.16], [1.89, 10.51, 14.7], [0.01, 6.31, 15.3], [1.92, 8.11, 15.94], [0.0, 9.92, 16.53], [1.88, 11.7, 17.08], [0.0, 7.5, 17.69], [1.9, 9.32, 18.31], [-0.0, 11.12, 18.91], [1.9, 6.89, 19.46], [-0.0, 8.7, 20.08], [1.9, 10.52, 20.7], [-0.0, 6.3, 21.28], [3.8, 9.31, 2.24], [5.7, 7.51, 2.84], [3.8, 11.7, 3.46], [5.7, 9.89, 4.08], [3.8, 8.11, 4.63], [5.7, 6.32, 5.23], [3.81, 10.5, 5.85], [5.7, 8.68, 6.44], [3.78, 6.9, 7.0], [5.7, 11.1, 7.64], [3.8, 9.26, 8.22], [5.7, 7.44, 8.84], [3.78, 11.65, 9.49], [5.7, 9.79, 9.9], [3.81, 8.06, 10.76], [5.7, 6.03, 11.13], [5.7, 9.22, 12.34], [3.77, 11.07, 12.88], [5.7, 6.91, 13.52], [3.8, 8.7, 14.07], [5.7, 10.49, 14.67], [3.8, 6.31, 15.31], [5.7, 8.11, 15.9], [3.8, 9.91, 16.49], [5.7, 11.71, 17.06], [3.8, 7.51, 17.7], [5.7, 9.32, 18.3], [3.8, 11.11, 18.88], [5.7, 6.9, 19.47], [3.8, 8.7, 20.08], [5.7, 10.52, 20.7], [3.8, 6.31, 21.3], [-3.82, 7.49, 11.8], [-1.91, 7.73, 9.27]], "top_of_the_easiest_route_A": [[-1.9, 8.8, 0.58], [-3.8, 6.89, 0.99], [-1.9, 11.11, 1.77], [-1.9, 8.11, 21.77], [-3.8, 9.9, 22.55], [-1.9, 11.8, 22.96], [1.9, 2.79, 0.58], [0.0, 0.88, 0.99], [1.9, 5.11, 1.77], [1.9, 2.1, 21.77], [0.0, 3.89, 22.55], [1.9, 5.79, 22.96], [1.9, 8.8, 0.58], [0.0, 6.89, 0.99], [1.9, 11.11, 1.77], [1.9, 8.11, 21.77], [0.0, 9.9, 22.55], [1.9, 11.8, 22.96], [5.7, 8.8, 0.58], [3.8, 6.89, 0.99], [5.7, 11.11, 1.77], [5.7, 8.11, 21.77], [3.8, 9.9, 22.55], [5.7, 11.8, 22.96], [-3.8, 9.29, 2.26], [-1.9, 7.5, 2.84], [-3.8, 11.68, 3.47], [-1.9, 9.87, 4.09], [-3.8, 8.06, 4.67], [-1.9, 6.27, 5.24], [-3.8, 10.46, 5.84], [-1.91, 8.64, 6.48], [-3.8, 6.85, 7.07], [-1.89, 11.06, 7.57], [-3.8, 9.25, 8.26], [-1.94, 7.43, 8.92], [-3.76, 11.67, 9.36], [-1.82, 9.83, 9.92], [-3.82, 7.63, 11.27], [-1.8, 6.06, 11.17], [-1.68, 9.15, 12.3], [-3.81, 12.05, 12.95], [-1.89, 6.93, 13.54], [-3.8, 8.77, 13.96], [-2.02, 10.63, 14.59], [-3.8, 6.36, 15.27], [-1.94, 8.19, 15.89], [-3.81, 9.96, 16.47], [-1.89, 11.75, 17.08], [-3.81, 7.55, 17.68], [-1.91, 9.35, 18.3], [-3.8, 11.14, 18.88], [-1.91, 6.92, 19.45], [-3.8, 8.72, 20.07], [-1.9, 10.53, 20.7], [-3.8, 6.32, 21.29], [0.0, 3.29, 2.25], [1.9, 1.49, 2.84], [-0.0, 5.67, 3.46], [1.9, 3.86, 4.09], [0.01, 2.06, 4.65], [1.9, 0.26, 5.24], [-0.01, 4.45, 5.86], [1.91, 2.63, 6.48], [0.01, 0.85, 7.04], [1.9, 5.05, 7.59], [-0.02, 3.22, 8.21], [1.93, 1.4, 8.93], [-0.02, 5.61, 9.39], [3.79, 4.17, 11.48], [1.81, 3.77, 9.91], [1.78, 0.03, 11.18], [1.67, 3.12, 12.32], [-0.07, 5.02, 12.79], [1.89, 0.91, 13.54], [0.01, 2.79, 14.16], [1.98, 4.57, 14.59], [0.02, 0.34, 15.32], [1.93, 2.17, 15.88], [0.01, 3.96, 16.5], [1.89, 5.74, 17.07], [0.01, 1.55, 17.68], [1.9, 3.34, 18.3], [0.0, 5.13, 18.88], [1.9, 0.91, 19.46], [0.0, 2.72, 20.08], [1.9, 4.52, 20.7], [0.0, 0.31, 21.3], [-0.0, 9.3, 2.25], [1.9, 7.5, 2.83], [0.0, 11.68, 3.46], [1.9, 9.87, 4.07], [-0.0, 8.07, 4.65], [1.89, 6.27, 5.22], [0.01, 10.46, 5.84], [1.92, 8.65, 6.44], [-0.02, 6.86, 7.03], [1.92, 11.06, 7.61], [0.01, 9.24, 8.2], [1.92, 7.42, 8.82], [-0.0, 11.63, 9.4], [1.9, 9.79, 9.89], [0.03, 8.02, 10.64], [1.89, 6.08, 11.03], [1.86, 9.5, 12.3], [-0.05, 11.22, 12.85], [-0.03, 2.01, 10.68], [-0.08, 8.96, 14.21], [1.93, 10.56, 14.7], [-0.07, 6.33, 15.35], [1.9, 8.17, 15.95], [-0.0, 9.99, 16.55], [1.91, 11.77, 17.08], [-0.02, 7.55, 17.68], [1.89, 9.36, 18.32], [-0.01, 11.15, 18.9], [1.89, 6.92, 19.45], [-0.01, 8.72, 20.08], [1.9, 10.53, 20.71], [-0.0, 6.32, 21.29], [3.8, 9.3, 2.24], [5.7, 7.5, 2.83], [3.8, 11.68, 3.46], [5.7, 9.87, 4.08], [3.8, 8.08, 4.63], [5.71, 6.28, 5.22], [3.8, 10.47, 5.84], [5.68, 8.64, 6.44], [3.8, 6.85, 7.0], [5.67, 11.05, 7.62], [3.8, 9.23, 8.23], [5.69, 7.42, 8.85], [3.8, 11.62, 9.49], [5.7, 9.8, 9.94], [3.8, 8.06, 10.78], [5.74, 6.17, 11.16], [5.7, 9.24, 12.33], [3.84, 11.2, 12.81], [5.91, 7.05, 13.57], [3.79, 8.75, 14.04], [5.67, 10.54, 14.67], [3.82, 6.39, 15.43], [5.7, 8.18, 15.94], [3.8, 9.96, 16.49], [5.66, 11.75, 17.08], [3.79, 7.57, 17.73], [5.71, 9.36, 18.31], [3.8, 11.14, 18.89], [5.7, 6.92, 19.45], [3.8, 8.73, 20.09], [5.7, 10.53, 20.71], [3.8, 6.32, 21.28], [1.5, 7.13, 13.36]]}, "notes_on_the_results": {"doubts": ["For Bi as an interstitial, or on a site beside an interstitial Rh atom, at the boundary: its highest hop along [001] moves 7 atoms at once, by 9.8 Å in all, in a cell only 9.7 Å wide, so its barrier may depend on that width.", "For Bi as an interstitial, or on a site beside an interstitial Rh atom, at the boundary: its highest hop along [1-30] moves 5 atoms at once, by 8.3 Å in all, in a cell only 9.7 Å wide, so its barrier may depend on that width."]}, "run_times": ["search for forms and paths on the learned potential PET-MAD, 23 runs (107 to 153 atoms): 2 to 2,683 s each on 8 vCPUs (AMD EPYC, AMD EPYC 9755, Intel Xeon).", "search for forms and paths on the learned potential PET-MAD, 3 runs (151 to 153 atoms): 36 to 3,681 s each on 16 vCPUs (AMD EPYC, AMD EPYC 9755, Intel Xeon).", "force constants on the learned potential PET-MAD, from which DFT's optimiser starts, 19 runs (151 to 153 atoms): 46 to 284 s each on 8 vCPUs (AMD EPYC, AMD EPYC 9755, Intel Xeon).", "r²SCAN relaxations of forms, paths and saddles in the DFT code, 23 runs (151 to 153 atoms): 13 to 247 s each on one H100.", "r²SCAN single point, with a search for lower electronic states, in the DFT code, 26 runs (107 to 153 atoms): 33 to 65 s each on one H100.", "PBEsol stresses of the perfect crystal, for its lattice, in the DFT code (1 atoms): 6 s on 16 vCPUs (AMD EPYC).", "PBEsol single point, with a search for lower electronic states, in the DFT code, 8 runs (151 to 153 atoms): 24 to 30 s each on one H100.", "RPBE stresses of the perfect crystal, for its lattice, in the DFT code (1 atoms): 5 s on 16 vCPUs (AMD EPYC).", "RPBE single point, with a search for lower electronic states, in the DFT code, 8 runs (151 to 153 atoms): 25 to 32 s each on one H100.", "r²SCAN single point, with a search for lower electronic states, in the DFT code, 2 runs (108 to 152 atoms): 39 to 40 s each on one H200.", "PBEsol single point, with a search for lower electronic states, in the DFT code (152 atoms): 24 s on one H200.", "RPBE single point, with a search for lower electronic states, in the DFT code (152 atoms): 23 s on one H200.", "r²SCAN relaxations of forms, paths and saddles in the DFT code, 5 runs (107 to 108 atoms): 340 to 664 s each on 8 vCPUs (AMD EPYC 9755).", "PBEsol single point, with a search for lower electronic states, in the DFT code, 4 runs (107 to 108 atoms): 139 to 448 s each on 8 vCPUs (AMD EPYC, AMD EPYC 9755).", "RPBE single point, with a search for lower electronic states, in the DFT code, 4 runs (107 to 108 atoms): 259 to 412 s each on 8 vCPUs (AMD EPYC, AMD EPYC 9755)."]}